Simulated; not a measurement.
{"formula": "Zr2MnZn", "space_group": "P4/mmm", "property": "Bader charges", "method": {"name": "r²SCAN, with Bader's analysis of the density", "program": "our DFT code", "known_error": "In our tests on over 100 crystals, our DFT code's and VASP's mean charges of an element differed by 0.01 e in the median, and by about 0.3 e at most, in perchlorates, where our DFT code's match a calculation with all the electrons."}, "notes": ["A Bader charge is not an oxidation state: in a salt it's usually smaller, and in an alloy it also counts how the atoms share the space.", "Our own script averages the atoms' charges, and gives any maximum of the density on a bond between two like atoms of a non-metal or metalloid to those atoms.", "Electrons between the atoms, as in an electride, count as an atom's unless the density has a maximum there.", "The remaining notes are on the crystal's structure and ground state.", "r²SCAN can give a metal moments that are too large, or that the real one lacks, and can choose the wrong order."], "caution": "The crystal's structure or ground state is in some doubt; see the notes after the results.", "structure": {"cell": {"a": 3.273, "c": 6.95}, "sites": [["Zr", "2g", 0, 0, 0.2483], ["Mn", "1c", 0.5, 0.5, 0], ["Zn", "1d", 0.5, 0.5, 0.5]], "relaxed_in": "r²SCAN", "starting_structure": "a guess, made by putting other elements into a known structure and scaling its cell"}, "values": {"mean_charges_e": {"Zr": 1.05, "Mn": -0.94, "Zn": -1.16}, "mean_basin_volumes_Å3": {"Zr": 17.0, "Mn": 19.9, "Zn": 20.6}}, "ground_state": {"method": "r²SCAN", "program": "our DFT code", "energy_above_hull_meV_per_atom": 72, "magnetic_order": "antiferromagnetic"}, "notes_on_the_results": {"notes": ["The remaining notes are on the crystal's structure and ground state.", "Against the structure on which the magnetic orders were first compared, the lowest one's relaxation strains the crystal by up to 2.7%."]}, "run_times": {"this_property": ["Our DFT code, r²SCAN single point with Bader charges (8 atoms, 1,452 k-points, spin-polarised): 28 s on 16 vCPUs (AMD EPYC)."]}}